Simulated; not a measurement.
{"series": "Competing phases: perovskite SrTiO₃ with 4 M for Sr in 8 formula units, with its cations in a quasi-random order, stress-free", "what_changes": "M", "about": "These values are gathered from the members' own records, and the series may have further members that aren't given here. A pair of members is compared in the methods that have both. The methods disagree on it if two put it in opposite orders, each by more than any stated margin, and it's otherwise too close to tell if one is within that margin. Signs are counted likewise. A percentage is null where the mean size is within the margin. Agreement between methods doesn't show that they're right.", "quantities": [{"quantity": "its energy over the compounds into which it could split, in meV per formula unit", "methods_and_checks": ["DFT in VASP at 0 K, in small ordered cells, from structures that the learned potential PET-MAD proposed. Each functional has its own relaxations, but for HSE06, which is on the r²SCAN+rVV10 structures. For such cells it has no check against measurements. A doped cell is one arrangement in one shape of cell, either of which can decide the sign of a change."], "members": [{"member": "Ba", "note": "As the cell repeats, its added Ba atoms form an endless network of sites under 4 Å apart.", "r²SCAN+rVV10": 21.4, "PBEsol": 16.9, "LDA": 18.9, "HSE06": 22.6}, {"member": "Ca", "note": "As the cell repeats, its added Ca atoms form an endless network of sites under 4 Å apart. "}, {"member": "Pb", "note": "As the cell repeats, its added Pb atoms form an endless network of sites under 4 Å apart.", "r²SCAN+rVV10": 18.8, "PBEsol": 16.3, "LDA": 15.3, "HSE06": 33.9}]}]}